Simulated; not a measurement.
{"formula": "LuYSi2O7", "space_group": "C2", "property": "effective masses", "method": {"name": "r²SCAN without spin–orbit coupling or phonons, as the bare bands' conductivity masses, averaged over each edge's carriers at 300 K", "program": "The DFT code and BoltzTraP2 26.3.1", "known_error": "We have no test on bands as narrow as its holes', whose masses depend strongly on the functional, and whose real carriers often hop as small polarons, while in our tests the electrons' masses of 12 semiconductors were 8% off HSE06's."}, "notes": ["A carrier's mass is the harmonic mean over directions.", "The distance to the next band is the least at one k-point, among the states within 0.1 eV of the edge.", "r²SCAN puts lutetium's filled 4f level too high, so it may form the valence top here or mix into it, where a real crystal's doesn't.", "The remaining notes are on the crystal's structure and ground state.", "The gap in r²SCAN is typically 20 to 30% too narrow, by our tests."], "structure": {"cell": {"a": 6.824, "b": 8.901, "c": 4.727, "beta": 101.89}, "sites": [["Lu", "2a", 0, 0, 0], ["Y", "2a", 0, 0.6134, 0], ["Si", "4c", 0.2187, 0.3104, 0.4125], ["O", "2b", 0, 0.3237, 0.5], ["O", "4c", 0.1183, 0.8086, 0.2849], ["O", "4c", 0.2288, 0.1581, 0.2237], ["O", "4c", 0.2428, 0.4585, 0.219]], "relaxed_in": "r²SCAN", "starting_structure": "a guess, made by putting other elements into another crystal's structure, and relaxing or resizing it with learned potentials"}, "values": {"electron_mass_mₑ": 0.53, "electron_masses_by_direction_mₑ": {"at 9° from [10−1]": 0.5, "at 12° from [101]": 0.54, "along b": 0.57}, "electron_density_of_states_mass_mₑ": 0.52, "effective_density_of_conduction_states_at_300_K_per_cm3": 9.5e+18, "conduction_bottom_at": "Γ", "distance_to_the_next_conduction_band_eV": 1.07, "hole_mass_mₑ": 3.3, "hole_masses_by_direction_mₑ": {"at 5° from [10−1]": 2.0, "at 16° from [101]": 4.7, "along b": 5.5}, "hole_density_of_states_mass_mₑ": 4.0, "effective_density_of_valence_states_at_300_K_per_cm3": 2e+20, "valence_top_at": "Γ", "distance_to_the_next_valence_band_eV": 0.1}, "ground_state": {"method": "r²SCAN", "program": "dft", "energy_above_hull_meV_per_atom": 0, "magnetic_order": "none"}, "run_times": {"this_property": ["r²SCAN single point with band energies (11 atoms, 75 k-points, bands at 114 k-points): 20 s on 4 vCPUs (AMD EPYC).", "r²SCAN single point with band energies, 4 runs (11 atoms, 75 k-points): from 6 s (bands at 129 k-points) to 11 s (bands at 320 k-points) on 16 vCPUs (AMD EPYC), summing to 34 s.", "BoltzTraP2, band interpolation and Boltzmann transport (11 atoms, 5 bands, 502 irreducible k-points): 9 s on 4 vCPUs (AMD EPYC).", "Together these used 11 vCPU-minutes."]}}